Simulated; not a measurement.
{"title": "Diffusion of P through RhAl, as an interstitial", "series": ["Light impurities in RhAl, between the sites", "P in intermetallic compounds, between the sites"], "method": "Plane-wave PAW DFT in VASP 6.6.1, in a neutral periodic cell of the ideal crystal, of fixed size, with no spin–orbit coupling. The supercells have no spin, though PBEsol tested the guest's main structures for a moment. The learned potentials PET-OMat-S 1.0 and PET-MAD-S 1.6 proposed structures and shaped the optimiser's steps, and give none of the values. r²SCAN relaxed them with quicker settings: a coarse 2×2×2 k-mesh, a smearing of 0.2 eV, a cutoff of 400 eV, and softer PAW datasets, some with fewer semicore shells. Those also gave the guest's force constants, by central differences with the host held still. Its final energies are single points at 500 eV, with the recommended or harder datasets, on a 5×5×5 mesh in the coarse mesh's density (Harris's energy), extrapolated from a smearing of 0.1 eV to none. For those each structure was given any symmetry that it had within 0.1 Å, and stretched to those datasets' lattice, which was relaxed at 800 eV. r²SCAN+rVV10, PBEsol and RPBE gave single points at those structures on the coarse mesh, stretched to each one's own lattice (for r²SCAN+rVV10 only to first order, by the pressure), and take r²SCAN's correction for the mesh and its force constants. Each relaxed its own gases and elements.", "search": "Between them the potentials found 5 forms and tried 82 paths. r²SCAN's runs on those that could matter numbered 5 for single points, 1 for relaxations and 1 for searches for saddles. Each new saddle that converged was followed down to its ends. Twenty random cases were searched again, harder and from another seed but with the same potentials. They gave no path that was over 0.02 eV (1%) lower. The guest may push out a host atom that stays near, but the crystal has no other defect. In a real film, grain boundaries are often much faster than the lattice.", "definitions": "A migration barrier is the highest saddle of the lowest path found on which the guest can travel without end in those directions, over its lowest form. Directions are on the conventional cell's three axes. The diffusivity is a lone interstitial's, from harmonic transition-state theory for each hop found, summed over the crystal's network of them. It counts only the guest's own vibrations, and leaves out the host's, tunnelling, recrossing, expansion, melting and changes of phase. The theory fails where a barrier is under a few kT, and an error of 0.1 eV is 0.75 decades at 400 °C. The activation energy and D₀ are those of the tangent to ln D against 1/kT. The permeability is the interstitials' steady flux times a film's thickness, with 1 bar of each named gas on one side and no guest on the other. It assumes a dilute solution, surfaces in equilibrium with the gases, and that no compound of the guest forms, so under a reactive gas it's only a coefficient, to be scaled down to the guest's real activity. A relaxation volume is the defect's swelling of the crystal at a fixed shape: the rise in the cell's pressure times its volume, over the bulk modulus for an even scaling of the perfect crystal. A free crystal's can differ much where the crystal is anisotropic or its atoms shift under pressure, and a small one even in sign. The strain energy is roughly what the even swelling would release, and hasn't been taken off.", "known_errors": "We found no sound measurement for this sort of guest and host, so these values are unchecked. In tests, a still finer mesh moved barriers by up to 0.04 eV (3%) in eight cases, harder datasets at 600 eV by up to 0.01 eV (1%) in six, and a self-consistent density by as much in five. The fine mesh's own correction can be 0.2 eV (about 10%), so the path that the coarse one chose may not be quite the lowest. The cell's size wasn't tested. Relaxation volumes come from the coarse mesh, and were up to 12% off for five interstitials, and probably about 20% for copper's vacancy, though one doubtful test gave 50%. A hop that seemed to lie well under the highest had only one single point, which can miss its top.", "doubts": ["Some of these results are doubtful; see the notes after them."], "host": {"name": "RhAl", "structure": "CsCl type", "space_group": "Pm-3m (221)", "r²SCAN lattice constants, Å": [2.979, 2.979, 2.979], "r²SCAN bulk modulus, under a uniform stretch with no relaxation, GPa": 214, "supercell": "108 sites, about 13 Å or more from their images", "formation energy, eV per atom": {"r²SCAN": -1.17, "r²SCAN+rVV10": -1.16, "PBEsol": -1.09, "RPBE": -1.07}, "r²SCAN mean Bader charges, e": {"Rh": -2.08, "Al": 2.08}}, "traps": "In r²SCAN, the Al vacancy binds this guest by 5.12 eV. In r²SCAN, the Rh vacancy binds this guest by 4.01 eV. With vacancies in equilibrium, r²SCAN has at most about 10^-23 of the guests as interstitials at 400 °C. So a measured diffusivity would be that much lower, unless the guest moves faster with vacancies, which wasn't calculated. Such traps lower the effective diffusivity, but not the steady permeation by interstitials.", "values": {"migration barrier in all three dimensions, eV": {"static": {"r²SCAN": 0.59, "r²SCAN+rVV10": 0.59, "PBEsol": 0.59, "RPBE": 0.55}, "with zero-point energies": {"r²SCAN": 0.57, "r²SCAN+rVV10": 0.57, "PBEsol": 0.57, "RPBE": 0.53}}, "agreement": "r²SCAN, r²SCAN+rVV10, PBEsol and RPBE put the lowest static barrier from 0.55 to 0.59 eV, a spread of 7% of r²SCAN's value.", "diffusivity": {"log₁₀ D, with D in m²/s": {"100 °C": {"r²SCAN": -14.8, "r²SCAN+rVV10": -14.8, "PBEsol": -14.8, "RPBE": -14.2}, "400 °C": {"r²SCAN": -11.3, "r²SCAN+rVV10": -11.3, "PBEsol": -11.3, "RPBE": -10.9}, "800 °C": {"r²SCAN": -9.6, "r²SCAN+rVV10": -9.6, "PBEsol": -9.6, "RPBE": -9.4}}, "activation energy at 400 °C, eV": {"r²SCAN": 0.59, "r²SCAN+rVV10": 0.59, "PBEsol": 0.59, "RPBE": 0.54}, "log₁₀ D₀ at 400 °C, with D₀ in m²/s": {"r²SCAN": -6.9, "r²SCAN+rVV10": -6.9, "PBEsol": -6.9, "RPBE": -6.9}}, "log₁₀ of the permeability, in atoms m⁻¹ s⁻¹": {"under P₂": {"100 °C": {"r²SCAN": -57.0, "r²SCAN+rVV10": -56.2, "PBEsol": -49.0, "RPBE": -50.2}, "400 °C": {"r²SCAN": -23.7, "r²SCAN+rVV10": -23.2, "PBEsol": -19.3, "RPBE": -19.9}, "800 °C": {"r²SCAN": -8.2, "r²SCAN+rVV10": -7.9, "PBEsol": -5.4, "RPBE": -5.8}}, "under PH₃ and H₂": {"100 °C": {"r²SCAN": -63.3, "r²SCAN+rVV10": -62.5, "PBEsol": -56.7, "RPBE": -54.3}, "400 °C": {"r²SCAN": -24.7, "r²SCAN+rVV10": -24.3, "PBEsol": -21.1, "RPBE": -19.8}, "800 °C": {"r²SCAN": -6.7, "r²SCAN+rVV10": -6.5, "PBEsol": -4.5, "RPBE": -3.6}}}}, "the lowest form, in r²SCAN": {"form": "The guest lies 1.58 Å from the nearest site, which is one of Al.", "guest's nearest atoms' distances, Å": {"Al": [2.12, 2.13], "Rh": [2.17, 2.18, 2.47, 2.47]}, "guest's Bader charge, e": -1.17, "guest's Bader volume, Å³": 15.1, "quanta of the guest's vibrations, meV": [43, 58, 62], "relaxation volume, Å³": 25.2, "strain energy of the fixed cell, eV": 0.3, "atoms around the guest (x y z from it, Å)": "Al -0.65 0.00 2.02; Al -0.65 0.00 -2.02; Rh 1.08 -1.89 0.00; Rh 1.08 1.89 0.00; Rh -1.96 1.50 0.00; Rh -1.96 -1.50 0.00; Al 2.39 0.00 -1.44; Al 2.39 0.00 1.44; Al -0.53 -3.04 -1.54; Al -0.53 -3.04 1.54; Al -0.53 3.04 -1.54; Al -0.53 3.04 1.54"}, "the highest saddle for travel in all three dimensions, in r²SCAN": {"on a hop in which": "the guest moves 1.38 Å", "form": "The guest lies 1.37 Å from the nearest site, which is one of Al. Site with no atom of its own within 0.7 Å: Al (1.4 Å from the guest). An atom of Al (2.1 Å from the guest) lies off the sites, or shares one.", "guest's nearest atoms' distances, Å": {"Al": [2.08, 2.4, 2.4], "Rh": [2.12, 2.12]}, "guest's Bader charge, e": -1.17, "guest's Bader volume, Å³": 15.6, "quanta of the guest's vibrations across the path, meV": [61, 65], "relaxation volume, Å³": 25.6, "strain energy of the fixed cell, eV": 0.31, "atoms around the guest (x y z from it, Å)": "Al -1.47 0.00 -1.47; Rh 0.60 -1.94 0.60; Rh 0.60 1.94 0.60; Al -1.00 0.00 2.18; Al 2.18 0.00 -1.00; Al 1.96 0.00 1.96; Rh -2.41 1.50 0.52; Rh -2.41 -1.50 0.52; Rh 0.52 1.50 -2.41; Rh 0.52 -1.50 -2.41; Al -1.00 -3.06 -1.00; Al -1.00 3.06 -1.00"}, "path": {"about": "These hops can be repeated without end, with any steps between forms that differ by under 0.35 Å, which are taken to have no barrier and aren't listed. Energies here are r²SCAN's with the quicker settings, which can be 0.1 eV or more off, over form A, which is the lowest. A form with no energy wasn't fully relaxed in DFT, and its shape may be a learned potential's.", "forms": {"A": {"energy, eV": 0.0, "form": "The guest lies 1.58 Å from the nearest site, which is one of Al.", "guest's nearest atoms' distances, Å": {"Al": [2.12, 2.13], "Rh": [2.17, 2.18, 2.47, 2.47]}}}, "hops": [{"from": "A", "to": "A", "top, eV": null, "note": "No saddle was shown to join these forms. The path is a learned potential's or a straight one, which DFT checked only by single points."}, {"from": "A", "to": "A", "in which": "the guest moves 1.38 Å", "top, eV": 0.62}]}, "notes_on_the_results": {"doubts": ["The fixed cell holds 0.30 eV of strain with the lowest interstitial, and in a larger one its energy would probably be lower by half of that or more.", "The fixed cell holds 0.31 eV of strain with the highest saddle, and in a larger one its energy would probably be lower by half of that or more."]}, "run_times": ["a perfect crystal, relaxed in r²SCAN in VASP, 4 runs (1 to 2 atoms): 44 to 87 s each on 32 vCPUs (AMD EPYC, Intel Xeon).", "a perfect crystal, relaxed in PBEsol in VASP, 3 runs (1 to 2 atoms): 27 to 45 s each on 32 vCPUs (AMD EPYC).", "a perfect crystal, relaxed in RPBE in VASP, 3 runs (1 to 2 atoms): 27 to 59 s each on 32 vCPUs (AMD EPYC).", "a perfect crystal, relaxed in r²SCAN+rVV10 in VASP, 3 runs (1 to 2 atoms): 52 to 92 s each on 32 vCPUs (AMD EPYC).", "a reference gas, relaxed in r²SCAN in VASP, with its vibrations, 3 runs (2 to 4 atoms): 186 to 377 s each on 16 vCPUs (AMD EPYC).", "a reference gas, relaxed in PBEsol in VASP, with its vibrations, 3 runs (2 to 4 atoms): 65 to 195 s each on 16 vCPUs (AMD EPYC, Intel Xeon).", "a reference gas, relaxed in RPBE in VASP, with its vibrations, 3 runs (2 to 4 atoms): 90 to 153 s each on 16 vCPUs (AMD EPYC).", "a reference gas, relaxed in r²SCAN+rVV10 in VASP, with its vibrations, 3 runs (2 to 4 atoms): 446 to 859 s each on 16 vCPUs (AMD EPYC).", "single points in r²SCAN and r²SCAN+rVV10 in VASP, with Bader charges by critic2, and r²SCAN's levels on the fine mesh, 3 runs (108 to 109 atoms): 2,044 to 4,483 s each on 32 vCPUs (AMD EPYC).", "a PBEsol single point in VASP, on the coarse mesh, 3 runs (108 to 109 atoms): 552 to 939 s each on 16 vCPUs (Intel Xeon).", "a RPBE single point in VASP, on the coarse mesh, 3 runs (108 to 109 atoms): 687 to 1,059 s each on 16 vCPUs (AMD EPYC, Intel Xeon).", "a search for forms and paths with the learned potential PET-OMat-S 1.0, which only proposes structures (109 atoms): 600 s on 8 vCPUs (AMD EPYC).", "a search for forms and paths with the learned potential PET-MAD-S 1.6, which only proposes structures (109 atoms): 659 s on 8 vCPUs (AMD EPYC).", "the choice of the next runs, with any further paths from the learned potential PET-OMat-S 1.0, 3 runs: 2 to 3 s each on 4 vCPUs (AMD EPYC).", "a r²SCAN single point in VASP, to screen a proposed structure, 5 runs (109 atoms): 428 to 622 s each on 16 vCPUs (AMD EPYC, Intel Xeon).", "a r²SCAN relaxation in VASP, with the guest's force constants (109 atoms): 1,301 s on 32 vCPUs (Intel Xeon).", "a r²SCAN search for a saddle in VASP, with the guest's force constants and a descent to its ends (109 atoms): 1,712 s on 32 vCPUs (AMD EPYC).", "PBEsol single points in VASP, with and without spin, 2 runs (109 atoms): 869 to 933 s each on 16 vCPUs (AMD EPYC)."]}